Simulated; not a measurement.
{"formula": "Rh3Al16", "space_group": "Ccce", "property": "plasma frequency and Fermi velocity", "method": {"name": "r²SCAN", "program": "The DFT code and BoltzTraP2 26.3.1", "known_error": "In our tests on 28 metals, its plasma frequencies missed the measured ones by 13% in the median and were mostly too high, most of all in the magnets Fe and FeSn, at 1.7 and 2.6 times the measured."}, "notes": ["BoltzTraP2 interpolated the bands from 1080 irreducible k-points. The sums over the Fermi surface are at 300 K, without spin–orbit coupling. The plasma frequency is Drude's, unscreened. All electrons are taken to have one mean free path λ, which isn't calculated. Correlations that make electrons heavier are left out."], "values": {"plasma_frequency_eV": 2.53, "rms_fermi_velocity_1e5_m_per_s": 4.54, "resistivity_times_mean_free_path_1e-16_ohm_m2": 37.0, "lowest_plasma_frequency_eV": 2.2, "highest_plasma_frequency_eV": 2.75, "resistivity_times_mean_free_path_along_best_axis_1e-16_ohm_m2": 31.6, "resistivity_times_mean_free_path_along_worst_axis_1e-16_ohm_m2": 48.2}, "structure": {"origin_choice": 2, "cell": {"a": 6.375, "b": 30.791, "c": 6.365}, "sites": [["Rh", "4a", 0, 0.25, 0.25], ["Rh", "8f", 0, 0.0917, 0.25], ["Al", "8f", 0, 0.0115, 0.25], ["Al", "8f", 0, 0.1714, 0.25], ["Al", "16i", 0.1522, 0.1275, 0.5977], ["Al", "16i", 0.1543, 0.2169, 0.5959], ["Al", "16i", 0.1534, 0.0619, 0.9038]], "relaxed_in": "r²SCAN", "starting_structure": "a guess, made by putting other elements into another crystal's structure, and relaxing or resizing it with learned potentials"}, "ground_state": {"method": "r²SCAN", "program": "dft", "energy_above_hull_meV_per_atom": 3, "magnetic_order": "none"}, "notes_on_the_results": {"notes": ["The plasma frequency is 2.75 eV along a, 2.61 along c and 2.20 along b, with a root mean square of 2.53. On their own k-mesh, these sums have 0.20 states per eV and atom at the Fermi level.", "The resistivity times λ is 31.6 × 10⁻¹⁶ Ω m² along a, 34.8 along c and 48.2 along b, with a harmonic mean of 37.0."]}, "run_times": {"this_property": ["r²SCAN single point with band energies, 10 runs (38 atoms, 80 k-points): from 15 s (bands at 35 k-points) to 76 s (bands at 540 k-points) on 16 vCPUs (AMD EPYC), summing to 9.4 min.", "BoltzTraP2, band interpolation and Boltzmann transport, 5 runs (38 atoms): from 2 s (10 bands, 85 irreducible k-points) to 9 s (10 bands, 1,080 irreducible k-points) on 4 vCPUs (AMD EPYC), summing to 20 s.", "Together these used 2.5 vCPU-hours."]}}